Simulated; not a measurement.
{"material": "Pm-3m ScRh₃(100) on I-42d MgSiAs₂(001)", "family": "metals on semiconductors and insulators", "design": {"substrate": "MgSiAs2", "film": "ScRh3", "fit": 1}, "method": "One abrupt interface between two stoichiometric slabs in vacuum, at 0 K, with the film strained to the substrate. Indices are on the axes of each space group's standard setting. Each crystal was relaxed beforehand in r²SCAN+rVV10 in VASP. The learned potential PET-MAD ranked its faces and endings, and with D3 chose the arrangement, and but for magnetic metals and some other magnets set the film's thinning and inner displacements and each slab's far face, which DFT holds as they are. r²SCAN+rVV10 in our DFT code (PAW, 480 eV, dipole correction) relaxed up to 6 Å on each side of the interface, and the same atoms of each slab alone, for up to three pairs of endings. The values are those of the pair with the highest work of separation less the cost of its two cuts, which is the potential's less what the bare slabs gain in DFT. Band edges are those of the unstrained bulk crystals in HSE06, plus any spin–orbit shift from r²SCAN in VASP, lined up by the atoms' potentials in each slab's middle, and followed to the interface along any field there.", "check_against_measurements": {"summary": "The barriers were compared with published measurements on 249 pairs, whatever face was measured and with a pair's two barriers related by its measured gap, and were 0.45 eV off for electrons and 0.53 for holes (root mean square), with the largest misses on wide gaps. Their differences between two substrates under one metal beat predicting none, though for electrons only narrowly without the gaps of over 5 eV, but those between two metals on one substrate didn't: they were 0.44 eV off against 0.38, though 70% of those measured at 0.2 eV or more had the right sign. The works were compared with those of 62 pairs, mostly from liquid drops on ceramics or glass and then raised by 28% (the median by which the solid metals' calculated surface energies exceed their liquids' measured surface tensions), and were 0.76 J/m² too high on average, most of all on nitrides, SiC and diamond, and their differences were worse than predicting none (1.04 against 0.54 J/m²). The dipole is unchecked. Where two metals' barriers were calculated to differ by 0.65 eV or more, the measured difference was typically a third of that, so a ranking of metals is the calculation's, and may not hold in real contacts. The 25 electron barriers that were calculated at 0.6 eV or less, with 1.5 eV or more for holes, were 0.5 eV too low on average. About a fifth of the library was added after this comparison: most of its magnets, ordered alloys and semimetals, every crystal of over 24 atoms, and those with Pr, Nd or a noble gas. Eleven electron barriers with those metals, seven of them Cr's, were then 0.77 eV off, or 0.43 without Cr on BN, which was 2.2 eV too low. Three more were stopped unfinished.", "properties": {"electron barrier": {"bar": "missed, with an error in a change of substrate of 0.63 eV, against a bar of 0.40 and 1.31 for predicting no change", "least_change_taken_as_resolved": "0.65 eV"}, "hole barrier": {"bar": "missed, with an error in a change of substrate of 0.80 eV, against a bar of 0.40 and 1.71 for predicting no change", "least_change_taken_as_resolved": "0.8 eV"}}, "failed": {"a barrier's change between two metals on one substrate": "an error of 0.44 eV, against a bar of 0.40 and 0.38 for predicting no change", "work of separation": "an error in a change of 1.04 J/m², against a bar of 0.45 and 0.54 for predicting no change"}}, "known_limit": "Against measurements of liquid metals on crystals with a gap, this method's works of separation did worse than predicting no change. They are those of ideal, clean faces, and can be many times the measured ones, above all on diamond, SiC and nitrides. Our DFT code often warns that a k-mesh, which is shifted off Γ, lacks the crystal's symmetry. For 107 bulk crystals with that warning, the HSE06 gaps were within 0.1 eV of VASP's. Its effect on the slabs is untested.", "warnings": ["Nothing tests how far the two crystals would react in time, or whether this interface could be grown. Other faces, endings or oxygen contents can give very different values."], "caution": "Some of these results are doubtful; see the notes after them.", "substrate": {"formula": "MgSiAs2", "space_group": "I-42d", "lattice_lengths_A": [5.901, 5.901, 10.67], "face": "(001)", "cells_in_the_ending": 1, "outer_planes_before_relaxing": "As, MgSi at 1.3 Å, As₂ at 2.7 Å (the cut goes through a plane of As₂, and leaves it partly filled, with As)", "on_the_relaxed_bare_face": "each element's outermost atom lies at a depth of 0.0 Å for As, 1.3 Å for Mg and 1.6 Å for Si", "hse06_gap_eV": 1.76, "r2scan_rvv10_gap_without_spin_orbit_coupling_eV": 1.47, "spin_orbit_coupling_included": true, "bare_ionisation_energy_eV": 5.83, "bare_electron_affinity_eV": 4.07}, "film": {"formula": "ScRh3", "space_group": "Pm-3m", "lattice_lengths_A": [3.891, 3.891, 3.891], "face": "(100)", "cells_in_the_ending": 1, "outer_planes_before_relaxing": "Rh₂, ScRh at 1.9 Å", "on_the_relaxed_bare_face": "each element's outermost atom lies at a depth of 0.0 Å for Rh and 2.0 Å for Sc", "note": "The lattice lengths are the unstrained crystal's, and the bare levels the strained film's.", "bare_work_function_eV": 5.04}, "fit": "5 cells of ScRh₃(100) on 2 of MgSiAs₂(001), with [02-1] along [110], in 69.6 Å² and 132 atoms; the film is strained by −4.1% and −4.1% in the plane and +4.6% along its normal", "values": {"electron_barrier_eV": 0.86, "hole_barrier_eV": 0.9, "work_of_separation_J_per_m2": 3.44, "shortest_distance_across_A": 2.27, "interface_dipole_eV": 0.11}, "standard_errors": {}, "definitions": {"electron_barrier_eV": "The substrate's conduction edge less the Fermi level.", "hole_barrier_eV": "The Fermi level less the substrate's valence edge.", "work_of_separation_J_per_m2": "The energy to part the interface into two relaxed slabs, with the film still strained.", "shortest_distance_across_A": "The shortest distance between an atom of the substrate and one of the film.", "interface_dipole_eV": "How far joining raises the film's levels against the substrate's, from where a common vacuum level puts them."}, "search": ["the learned potential PET-MAD, with D3's dispersion, relaxed 32 placings of 2 pairs of endings, and has a work of separation of 3.77 J/m² for this one", "MgSiAs₂ ends, before relaxing and in one cell of its face, in As, MgSi at 1.3 Å, As₂ at 2.7 Å (the cut goes through a plane of As₂, and leaves it partly filled, with As)", "ScRh₃ ends, before relaxing and in one cell of its face, in Rh₂, ScRh at 1.9 Å"], "other_endings": ["in the same DFT with ScRh₃ ending in ScRh, Rh₂ at 1.9 Å, which ranks 0.80 J/m² behind: electron barrier 1.10 eV, hole barrier 0.66 eV, dipole −0.71 eV and work of separation 2.62 J/m², with a bare work function of 4.46 eV for ScRh₃ and Rh–Si nearest across (its joined cell's furthest atom, of As, moved 1.00 Å)"], "bonding": "shortest distance across 2.27 Å (Rh–Si, the film's atom first); contacts within 1.17 times their covalent radii and 0.7 Å of both atoms' shortest: Rh–Si 11.5 per nm² at 2.27–2.42 Å, Rh–As 17.2 per nm² at 2.31–2.63 Å, Rh–Mg 10.1 per nm² at 2.65–2.92 Å", "structure": {"cell_A": [[5.901, 5.901, 0.0], [-5.901, 5.901, 0.0], [0.0, 0.0, 48.0]], "symbols": "As Mg Si As As Mg Si As As Mg Si As As Mg Si As As Mg Si As As Mg Si As As Mg Si As As Mg Si As As Mg Si As As Mg Si As As Mg Si As As Mg Si As As Mg Si As As Mg Si As As Mg Si As As Mg Si As As Mg Si As As Mg Si As Sc Rh Rh Rh Sc Rh Rh Rh Sc Rh Rh Rh Sc Rh Rh Rh Sc Rh Rh Rh Sc Rh Rh Rh Sc Rh Rh Rh Sc Rh Rh Rh Sc Rh Rh Rh Sc Rh Rh Rh Sc Rh Rh Rh Sc Rh Rh Rh Sc Rh Rh Rh Sc Rh Rh Rh Sc Rh Rh Rh", "substrate_atoms": 72, "positions_from_the_learned_potential_A": [[1.15, 3.68, 6.8], [-5.56, 5.65, 8.22], [2.47, 3.3, 8.5], [-4.2, 7.34, 9.66], [4.2, 4.5, 9.56], [-0.06, 2.93, 10.91], [-2.93, 5.9, 11.03], [-1.48, 7.18, 12.35], [1.45, 4.61, 12.29], [2.95, 2.95, 13.65], [0.0, 0.0, 13.65], [-1.26, 10.33, 14.98], [1.26, 1.48, 14.98], [-2.95, 5.9, 16.32], [0.0, 2.95, 16.32], [1.48, 4.21, 17.65], [-1.48, 7.59, 17.65], [0.0, 0.0, 18.98], [2.95, 2.95, 18.98], [-4.21, 7.38, 20.32], [4.21, 4.43, 20.32], [0.0, 2.95, 21.65], [-2.95, 5.9, 21.65], [-1.48, 7.16, 22.98], [1.48, 4.64, 22.98], [2.95, 2.95, 24.32], [0.0, 0.0, 24.32], [-1.15, 10.23, 25.49], [1.31, 1.34, 25.77], [-2.82, 5.54, 27.17], [0.01, 3.0, 26.95], [1.3, 4.02, 28.79], [-2.11, 8.06, 27.51], [0.68, 0.98, 28.82], [-2.46, 7.97, 29.76], [4.38, 5.34, 29.55], [1.15, 9.58, 6.8], [0.34, 5.65, 8.22], [2.47, 9.2, 8.5], [1.7, 7.34, 9.66], [-1.7, 4.5, 9.56], [-0.06, 8.84, 10.91], [2.97, 5.9, 11.03], [4.43, 7.18, 12.35], [-4.45, 4.61, 12.29], [-2.95, 2.95, 13.65], [0.0, 5.9, 13.65], [-1.26, 4.43, 14.98], [1.26, 7.38, 14.98], [2.95, 5.9, 16.32], [0.0, 8.85, 16.32], [1.48, 10.11, 17.65], [-1.48, 1.69, 17.65], [0.0, 5.9, 18.98], [-2.95, 2.95, 18.98], [1.69, 7.38, 20.32], [-1.69, 4.43, 20.32], [0.0, 8.85, 21.65], [2.95, 5.9, 21.65], [4.43, 7.16, 22.98], [-4.43, 4.64, 22.98], [-2.95, 2.95, 24.32], [0.0, 5.9, 24.32], [-1.22, 4.38, 25.53], [1.33, 7.19, 25.84], [3.07, 5.28, 27.17], [0.01, 8.86, 26.99], [1.32, 9.95, 28.71], [4.02, 7.73, 27.5], [0.79, 6.83, 28.91], [3.4, 8.03, 29.69], [-1.48, 5.33, 29.48], [0.95, 6.71, 41.2], [2.13, 4.35, 41.16], [2.72, 6.12, 39.16], [0.36, 4.94, 39.16], [0.95, 6.71, 37.13], [2.13, 4.35, 37.15], [2.71, 6.11, 35.13], [0.35, 4.93, 35.12], [0.96, 6.71, 33.15], [2.11, 4.35, 33.05], [2.63, 6.14, 30.96], [0.39, 4.92, 30.91], [4.49, 5.53, 41.2], [-0.23, 9.07, 41.16], [0.36, 10.84, 39.16], [-2.0, 9.66, 39.16], [4.49, 5.53, 37.13], [-0.23, 9.07, 37.15], [0.37, 10.84, 35.12], [-2.0, 9.66, 35.11], [4.49, 5.57, 33.14], [-0.19, 9.08, 33.05], [0.42, 10.88, 30.86], [-1.98, 9.67, 31.2], [-0.23, 3.17, 41.2], [-4.95, 6.71, 41.16], [1.54, 2.58, 39.16], [-0.82, 1.4, 39.16], [-0.23, 3.17, 37.13], [-4.95, 6.71, 37.15], [1.54, 2.57, 35.12], [-0.83, 1.4, 35.12], [-0.22, 3.17, 33.12], [-4.95, 6.7, 33.04], [1.47, 2.6, 30.79], [-0.8, 1.36, 31.06], [-2.59, 7.89, 41.2], [-1.41, 5.53, 41.16], [-0.82, 7.3, 39.16], [-3.18, 6.12, 39.16], [-2.59, 7.89, 37.13], [-1.41, 5.53, 37.15], [-0.81, 7.31, 35.12], [-3.17, 6.12, 35.12], [-2.62, 7.85, 33.1], [-1.38, 5.55, 33.08], [-0.73, 7.29, 31.07], [-3.2, 6.12, 30.99], [-3.77, 4.35, 41.2], [3.31, 7.89, 41.16], [-2.0, 3.76, 39.16], [1.54, 8.48, 39.16], [-3.77, 4.35, 37.13], [3.31, 7.89, 37.15], [-2.0, 3.75, 35.1], [1.55, 8.48, 35.12], [-3.77, 4.34, 33.11], [3.27, 7.87, 33.05], [-1.97, 3.76, 31.18], [1.47, 8.59, 30.78]], "relaxed_positions_A": [[1.15, 3.68, 6.8], [-5.56, 5.65, 8.22], [2.47, 3.3, 8.5], [-4.2, 7.34, 9.66], [4.2, 4.5, 9.56], [-0.06, 2.93, 10.91], [-2.93, 5.9, 11.03], [-1.48, 7.18, 12.35], [1.45, 4.61, 12.29], [2.95, 2.95, 13.65], [0.0, 0.0, 13.65], [-1.26, 10.33, 14.98], [1.26, 1.48, 14.98], [-2.95, 5.9, 16.32], [0.0, 2.95, 16.32], [1.48, 4.21, 17.65], [-1.48, 7.59, 17.65], [0.0, 0.0, 18.98], [2.95, 2.95, 18.98], [-4.21, 7.38, 20.32], [4.21, 4.43, 20.32], [0.0, 2.95, 21.65], [-2.95, 5.9, 21.65], [-1.48, 7.16, 22.98], [1.48, 4.64, 22.98], [2.95, 2.95, 24.32], [0.0, 0.0, 24.32], [-1.18, 10.25, 25.51], [1.33, 1.36, 25.77], [-2.81, 5.53, 27.2], [-0.01, 3.0, 26.93], [1.27, 3.98, 28.8], [-2.07, 8.04, 27.59], [0.66, 0.93, 28.87], [-2.44, 7.95, 29.86], [4.33, 5.32, 29.71], [1.15, 9.58, 6.8], [0.34, 5.65, 8.22], [2.47, 9.2, 8.5], [1.7, 7.34, 9.66], [-1.7, 4.5, 9.56], [-0.06, 8.84, 10.91], [2.97, 5.9, 11.03], [4.43, 7.18, 12.35], [-4.45, 4.61, 12.29], [-2.95, 2.95, 13.65], [0.0, 5.9, 13.65], [-1.26, 4.43, 14.98], [1.26, 7.38, 14.98], [2.95, 5.9, 16.32], [0.0, 8.85, 16.32], [1.48, 10.11, 17.65], [-1.48, 1.69, 17.65], [0.0, 5.9, 18.98], [-2.95, 2.95, 18.98], [1.69, 7.38, 20.32], [-1.69, 4.43, 20.32], [0.0, 8.85, 21.65], [2.95, 5.9, 21.65], [4.43, 7.16, 22.98], [-4.43, 4.64, 22.98], [-2.95, 2.95, 24.32], [0.0, 5.9, 24.32], [-1.24, 4.39, 25.53], [1.36, 7.2, 25.82], [3.05, 5.28, 27.21], [0.02, 8.86, 26.95], [1.33, 9.93, 28.67], [4.07, 7.68, 27.62], [0.74, 6.8, 28.94], [3.4, 8.01, 29.8], [-1.5, 5.31, 29.6], [0.95, 6.69, 41.31], [2.13, 4.33, 41.27], [2.72, 6.1, 39.27], [0.36, 4.92, 39.27], [0.95, 6.69, 37.23], [2.13, 4.33, 37.26], [2.72, 6.09, 35.24], [0.35, 4.91, 35.22], [0.95, 6.69, 33.25], [2.12, 4.33, 33.17], [2.59, 6.13, 31.1], [0.38, 4.88, 31.04], [4.49, 5.51, 41.31], [-0.23, 9.05, 41.27], [0.36, 10.82, 39.27], [-2.0, 9.64, 39.27], [4.49, 5.51, 37.23], [-0.23, 9.05, 37.26], [0.36, 10.82, 35.22], [-1.99, 9.64, 35.2], [4.5, 5.55, 33.22], [-0.2, 9.05, 33.16], [0.43, 10.87, 30.92], [-2.0, 9.63, 31.33], [-0.23, 3.15, 41.31], [-4.95, 6.69, 41.27], [1.54, 2.56, 39.27], [-0.82, 1.38, 39.27], [-0.23, 3.15, 37.23], [-4.95, 6.69, 37.26], [1.55, 2.56, 35.21], [-0.82, 1.39, 35.21], [-0.21, 3.16, 33.18], [-4.95, 6.69, 33.16], [1.45, 2.59, 30.8], [-0.81, 1.34, 31.17], [-2.59, 7.87, 41.31], [-1.41, 5.51, 41.27], [-0.82, 7.28, 39.27], [-3.18, 6.1, 39.27], [-2.59, 7.87, 37.23], [-1.41, 5.51, 37.26], [-0.82, 7.29, 35.22], [-3.18, 6.1, 35.22], [-2.62, 7.81, 33.17], [-1.39, 5.53, 33.18], [-0.71, 7.26, 31.17], [-3.23, 6.12, 31.08], [-3.77, 4.33, 41.31], [3.31, 7.87, 41.27], [-2.0, 3.74, 39.27], [1.54, 8.46, 39.27], [-3.77, 4.33, 37.23], [3.31, 7.87, 37.26], [-2.0, 3.74, 35.2], [1.55, 8.46, 35.22], [-3.78, 4.32, 33.19], [3.28, 7.85, 33.16], [-2.0, 3.74, 31.29], [1.43, 8.58, 30.78]], "largest_force_eV_per_A": 0.046}, "notes_on_the_results": {"warnings": ["MgSiAs₂'s bare levels, and so the dipole, are those of its partly filled plane, and may be far from a real surface's. So may the line-up, where the crystals hardly bond.", "The joined cell has rearranged, moving an atom of As in MgSiAs₂ by 1.7 Å, and another search could end elsewhere."]}, "run_times": ["structure search with the learned potential PET-MAD and D3 (132 atoms): 283 s on 16 vCPUs (Intel Xeon).", "r²SCAN+rVV10 potentials and edges of a bulk crystal in our DFT code (8 atoms): 14 s on 16 vCPUs (Intel Xeon).", "HSE06 band edges of a bulk crystal in our DFT code (8 atoms): 16 s on 16 vCPUs (AMD EPYC).", "r²SCAN+rVV10 relaxation of a slab in our DFT code, 5 runs (60 to 132 atoms): 114 to 1,322 s each on 16 vCPUs (Intel Xeon).", "r²SCAN+rVV10 single point of a slab in our DFT code, 5 runs (60 to 132 atoms): 39 to 766 s each on 16 vCPUs (Intel Xeon)."]}